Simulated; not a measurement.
{"property": "local vibrational modes of a defect", "host": "bixbyite In₂O₃", "formula": "In2O3", "defect": "N on a site of O paired with Sn on a site of In", "symbol": "N_O–Sn_In", "charge": "0", "space_group_of_the_host": "Ia-3", "series": ["Local modes of N on a site of O paired with another defect, in bixbyite In₂O₃", "Local modes of N_O–Sn_In in bixbyite In₂O₃, by charge", "Local modes of N_O–Sn_In(0) across hosts"], "method": "Every value is calculated by DFT, and not measured, in the plane-wave PAW program VASP 6.6.1, and is in the meta-GGA r²SCAN unless it's under another method's name. The cell has 80 sites, on the lattice of r²SCAN in our DFT code, with one mean-value k-point, a cutoff of 500 eV and the PAW files In_d, N_GW_new, O_GW_new and Sn_d. Each run began with a rough one in PBEsol. The form and spin that it starts from were the lowest at this charge in HSE06, in a search of many sites, shapes and spins in our DFT code, on an earlier build, in which this charge is stable for some Fermi levels. That leaves out states whose carrier spreads into the host's bands. Such a search misses a lower form in about 4% of cases. r²SCAN relaxed that start, and moved the light atom (N#1) by ±0.02 Å along three axes. The other force constants began as the perfect supercell's in r²SCAN, with guessed springs for new bonds. Those that a local mode needs were then calculated, by further moves along it, until at least 95% of it lay along calculated moves. That analysis is by our own code. To compare methods, the screened hybrid HSE06 and the GGAs PBEsol and RPBE were each set to relax the defect in that cell, and to move it there along the highest of those modes, up to three (only the highest of a degenerate set), allowing for a small change in their shape. All keep that one lattice. Each method's own would change its values. There is no dispersion term, spin–orbit coupling, temperature or zero-point expansion of the lattice.", "lab_check": "For modes of heavier atoms, r²SCAN passed a check against 45 measured lines in semiconductors, with none in an oxide. It found no mode for one. Its harmonic values of the rest were 2.0% off on average and 9% at worst, and its changes between defects in one host were 8% off, with the right sign in 269 of the 270 that were over 3%. HSE06 was about 2% off, and PBEsol and RPBE 3 to 4% too low. Over both H and heavier atoms, 45 isotope shifts were 4.6% off. Most of the measured lines were read in abstracts, reviews and tables, and no mode in a gap of the host's bands was among them.", "known_error": "In 95 defects in oxides, nitrides and other crystals with wide gaps, a cell of about twice this size changed local modes by 0.5% on average and 2.6% at most, but for one that relaxed otherwise. A 2×2×2 k-mesh changed those of about 120 defects by 0.2% on average and 3% at most. Harder PAW files at 950 eV changed 115 defects' modes by 0.5% on average and 7% at most. Moving every atom changed three defects' by at most 0.2%. A mode near a band's edge can count as local in one cell and not in another, and one can be missed if it's weakly localised, above all in a gap, or if it lies mostly on a displaced neighbour. Under 1,000 cm⁻¹ HSE06's values, which come from its forces, are now and then rough. ", "definitions": "A local mode here lies outside the perfect crystal's phonon bands (over 1% above their top, or in a gap and 2.5% clear of them), and has at least 30% of its kinetic energy on the light atoms and their neighbours. The defect's other atoms may have modes of their own, which are given apart, and only where they were calculated and lie over 2% above the bands. The point group is that of the atoms within about 3 Å of the defect, to 0.05 Å. Modes that it makes degenerate are given as one, at their mean, since the cell's shape and its k-points can split them, and can lower the point group too. Wavenumbers are harmonic unless they're called anharmonic, and are for each element's commonest isotope. Whether a mode shows in infrared absorption or Raman scattering isn't calculated. A light atom's force constants and own wavenumbers are with every other atom held, along its three principal axes, and aren't lines of a spectrum. Its quartiles are those of the wavenumbers among which its kinetic energy along that axis is shared once all atoms move. Inside the host's bands these are rough, since they rest mostly on the perfect crystal's force constants, and are no sharp lines. A small v is a vacancy.", "notes": ["The perfect host's force constants were calculated with the PAW file In_d_GW in place of In_d."], "structure_in_r²SCAN": {"shape": "One N lies on a 4-fold site of O, with 1 Sn at 2.07 Å and 3 In at 2.13 to 2.19 Å. One Sn lies on a 6-fold site of In, with 1 N at 2.07 Å and 5 O at 2.12 to 2.13 Å. Those two atoms are 2.07 Å apart.", "point_group": "C1", "atoms_Å": {"N#1": "0.000 0.000 0.000", "Sn#2": "-0.924 1.330 1.290", "In#3": "-0.930 -1.147 -1.528", "In#4": "1.569 -0.814 1.269", "In#5": "1.238 1.337 -1.209"}, "largest_force_left_eV/Å": 0.008}, "electrons_in_r²SCAN": {"net_spin_μB": 0, "least_gap_within_one_spin_at_the_k_point_eV": 1.98, "energies_of_other_net_spins_above_it_unrelaxed_eV": {"2 μB": 2.11}}, "top_of_the_host's_phonon_bands_in_r²SCAN": "628 cm⁻¹, from the force constants of a perfect cell of 160 sites. Those lack the long-range field of the longest longitudinal optical waves, which may lie higher, or in a gap. Without that field a gap among the optical bands can also close, and a mode in it then isn't listed.", "local_modes": [{"r²SCAN_wavenumber_cm⁻¹": 711, "degeneracy": 1, "lies": "13% above the host's phonon bands", "shares_of_its_kinetic_energy": {"N#1": 0.83}, "moves_for_a_longest_of_1": {"N#1": "0.08 0.58 0.81"}, "changes_of_bonds_with_those_moves": {"N#1–Sn#2": -0.89, "N#1–In#3": 0.97, "N#1–In#4": -0.32}, "direction_of_N#1's_move": "10° from a ⟨110⟩ direction", "isotopes_in_r²SCAN": [{"change": "¹⁵N in place of ¹⁴N at N#1", "wavenumber_cm⁻¹": 691, "shift_cm⁻¹": -19.5}], "by_method_cm⁻¹": {"r²SCAN": 711, "HSE06": 712, "PBEsol": 686, "RPBE": 704}, "methods'_range_as_%_of_their_mean": 3.8}], "light_atoms_in_r²SCAN": [{"atom": "N#1", "neighbours_Å": {"Sn#2": 2.07, "In#3": 2.125, "In#4": 2.175, "In#5": 2.187}, "principal_axes": [{"axis": "0.09 0.57 0.81", "force_constant_eV/Å²": 23.4, "own_wavenumber_cm⁻¹": 675, "quartiles_cm⁻¹": [710, 710, 710]}, {"axis": "0.97 -0.25 0.07", "force_constant_eV/Å²": 14.9, "own_wavenumber_cm⁻¹": 539, "quartiles_cm⁻¹": [490, 570, 600]}, {"axis": "0.24 0.78 -0.58", "force_constant_eV/Å²": 12.5, "own_wavenumber_cm⁻¹": 493, "quartiles_cm⁻¹": [440, 480, 560]}]}], "bonds_by_method_Å": {"N#1–Sn#2": {"r²SCAN": 2.07, "HSE06": 2.067, "PBEsol": 2.074, "RPBE": 2.071}}, "host_crystal": {"primitive_cell_Å": ["5.0785 5.0785 5.0785", "5.0785 -5.0785 -5.0785", "-5.0785 5.0785 -5.0785"], "supercell_matrices": {"80 sites": [[1, 0, 1], [0, 1, 1], [-1, -1, 0]]}}, "run_times": ["r²SCAN relaxation, force constants and local modes, in VASP, in the small cell (80 atoms): 934 s on 16 vCPUs (AMD EPYC).", "HSE06 relaxation and displacements, in VASP, in the small cell (80 atoms): 1,557 s on 32 vCPUs (AMD EPYC).", "PBEsol relaxation and displacements, in VASP, in the small cell (80 atoms): 292 s on 16 vCPUs (AMD EPYC).", "RPBE relaxation and displacements, in VASP, in the small cell (80 atoms): 458 s on 16 vCPUs (AMD EPYC).", "r²SCAN single point at another spin, in VASP, in the small cell (80 atoms): 225 s on 16 vCPUs (AMD EPYC)."]}